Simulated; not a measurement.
{"title": "Cl dissolved in RuAl, between its sites and at its vacancies", "series": ["Cl in intermetallic compounds, at vacancies", "Cl in intermetallic compounds, between the sites", "Light impurities in RuAl, at Al vacancies", "Light impurities in RuAl, at Ru vacancies", "Light impurities in RuAl, between the sites"], "method": "Plane-wave PAW DFT in VASP 6.6.1, in a neutral periodic cell of the ideal crystal, of fixed size, with no spin–orbit coupling. The supercells have no spin, though PBEsol tested the guest's main structures for a moment. The learned potentials PET-MAD-S 1.6 and PET-OMat-S 1.0 proposed structures and shaped the optimiser's steps, and give none of the values. r²SCAN relaxed them with quicker settings: a coarse 2×2×2 k-mesh, a smearing of 0.2 eV, a cutoff of 400 eV, and softer PAW datasets, some with fewer semicore shells. Those also gave the guest's force constants, by central differences with the host held still. Its final energies are single points at 500 eV, with the recommended or harder datasets, on a 5×5×5 mesh in the coarse mesh's density (Harris's energy), extrapolated from a smearing of 0.1 eV to none. For those each structure was given any symmetry that it had within 0.1 Å, and stretched to those datasets' lattice, which was relaxed at 800 eV. r²SCAN+rVV10, PBEsol and RPBE gave single points at those structures on the coarse mesh, stretched to each one's own lattice (for r²SCAN+rVV10 only to first order, by the pressure), and take r²SCAN's correction for the mesh and its force constants. Each relaxed its own gases and elements.", "search": "Each potential relaxed the guest from starts all over the crystal and within 2.8 Å of each vacancy, and shook the lowest forms. Forms with a neighbour of another element in the vacancy, and the guest at that neighbour's site, were also sought. r²SCAN screened the unlike low ones by single points, and relaxed the likeliest. A lower form can be missed, and the guest meets no other defect or guest. Twenty random cases were searched again, harder and from another seed but with the same potentials. They gave no lower interstitial, and one trap that was 0.04 eV lower. ", "definitions": "A solution energy is that of putting one guest atom in the crystal, in the lowest form found, and is positive where that costs energy. It's static unless it has the zero-point energies, of the guest and the gas alone. At a vacancy the guest may take the empty site or lie beside it, and the removed atom joins its own pure element (face-centred cubic Al; hexagonal close-packed Ru), so those energies are lower in a crystal that is poor in that element, and the sites are not for one equilibrium. A binding energy is that gained when an interstitial guest meets a vacancy that is already there. A solubility is the guests per host atom in equilibrium with 1 bar of each named gas, for an ideal gas and guests that don't meet. Above about −2 it only says how far the guest's activity must fall for the solution to be dilute, and any compound that the guest forms with the host would cap it. Values at a temperature count the guest's own harmonic vibrations and its equivalent places, but not the host's vibrations, expansion, melting or changes of phase, which can be worth a decade or two. A relaxation volume is the defect's swelling of the crystal at a fixed shape: the rise in the cell's pressure times its volume, over the bulk modulus for an even scaling of the perfect crystal. A free crystal's can differ much where the crystal is anisotropic or its atoms shift under pressure, and a small one even in sign. The strain energy is roughly what the even swelling would release, and hasn't been taken off.", "known_errors": "We found no sound measurement for this sort of guest and host, so these values are unchecked. In tests, a still finer mesh moved solution and binding energies by up to 0.07 eV (6%) in eight cases, harder datasets at 600 eV by up to 0.04 eV (1%) in six, and a self-consistent density moved five solution energies by up to 0.03 eV (1%). Seventeen metals' vacancies were within 3% of a second program's. The fine mesh's own correction can be 0.6 eV (20 to 60%), so the other methods, which borrow it, aren't wholly independent. The cell's size wasn't tested. Relaxation volumes come from the coarse mesh, and were up to 12% off for five interstitials, and probably about 20% for copper's vacancy, though one doubtful test gave 50%.", "host": {"name": "RuAl", "structure": "CsCl type", "space_group": "Pm-3m (221)", "r²SCAN lattice constants, Å": [2.983, 2.983, 2.983], "r²SCAN bulk modulus, under a uniform stretch with no relaxation, GPa": 222, "supercell": "108 sites, about 13 Å or more from their images", "formation energy, eV per atom": {"r²SCAN": -0.72, "r²SCAN+rVV10": -0.71, "PBEsol": -0.63, "RPBE": -0.64}, "r²SCAN mean Bader charges, e": {"Ru": -2.05, "Al": 2.05}}, "forms": {"as an interstitial": {"solution energy, eV": {"from Cl₂ gas": {"static": {"r²SCAN": 4.62, "r²SCAN+rVV10": 4.5, "PBEsol": 4.43, "RPBE": 4.94}, "with zero-point energies": {"r²SCAN": 4.67, "r²SCAN+rVV10": 4.55, "PBEsol": 4.48, "RPBE": 5.0}}, "from HCl, leaving H₂": {"static": {"r²SCAN": 5.59, "r²SCAN+rVV10": 5.47, "PBEsol": 5.37, "RPBE": 5.85}, "with zero-point energies": {"r²SCAN": 5.62, "r²SCAN+rVV10": 5.49, "PBEsol": 5.39, "RPBE": 5.88}}}, "agreement": "r²SCAN, r²SCAN+rVV10, PBEsol and RPBE put the static solution energy from Cl₂ gas from 4.43 to 4.94 eV, a spread of 11% of r²SCAN's value.", "log₁₀ of the solubility in this form": {"under Cl₂": {"100 °C": {"r²SCAN": -67.8, "r²SCAN+rVV10": -66.1, "PBEsol": -65.2, "RPBE": -72.2}, "400 °C": {"r²SCAN": -39.8, "r²SCAN+rVV10": -38.8, "PBEsol": -38.3, "RPBE": -42.2}, "800 °C": {"r²SCAN": -26.7, "r²SCAN+rVV10": -26.1, "PBEsol": -25.8, "RPBE": -28.2}}, "under HCl and H₂": {"100 °C": {"r²SCAN": -81.1, "r²SCAN+rVV10": -79.4, "PBEsol": -78.0, "RPBE": -84.6}, "400 °C": {"r²SCAN": -47.3, "r²SCAN+rVV10": -46.4, "PBEsol": -45.6, "RPBE": -49.3}, "800 °C": {"r²SCAN": -31.6, "r²SCAN+rVV10": -31.0, "PBEsol": -30.5, "RPBE": -32.8}}}, "r²SCAN's lowest form": {"form": "The guest lies 1.49 Å from the nearest site, which is one of Al.", "guest's nearest atoms' distances, Å": {"Al": [2.11, 2.11], "Ru": [2.23, 2.23, 2.23, 2.23]}, "guest's Bader charge, e": -1.03, "guest's Bader volume, Å³": 13.3, "quanta of the guest's vibrations, meV": [47, 47, 48], "relaxation volume, Å³": 20.8, "strain energy of the fixed cell, eV": 0.21, "atoms around the guest (x y z from it, Å)": "Al 0.00 0.00 -2.11; Al 0.00 0.00 2.11; Ru -1.58 -1.58 0.00; Ru 1.58 1.58 0.00; Ru 1.58 -1.58 0.00; Ru -1.58 1.58 0.00; Al -3.00 0.00 1.56; Al 0.00 -3.00 1.56; Al 3.00 0.00 -1.56; Al 0.00 3.00 -1.56; Al 3.00 0.00 1.56; Al 0.00 3.00 1.56; Al -3.00 0.00 -1.56; Al 0.00 -3.00 -1.56"}}, "at the Al vacancy": {"lone vacancy's formation energy, eV": {"r²SCAN": 3.88, "r²SCAN+rVV10": 3.97, "PBEsol": 3.8, "RPBE": 3.55}, "solution energy, with the making of the vacancy, eV": {"from Cl₂ gas": {"static": {"r²SCAN": 4.33, "r²SCAN+rVV10": 4.12, "PBEsol": 3.82, "RPBE": 4.56}, "with zero-point energies": {"r²SCAN": 4.34, "r²SCAN+rVV10": 4.13, "PBEsol": 3.84, "RPBE": 4.57}}, "from HCl, leaving H₂": {"static": {"r²SCAN": 5.3, "r²SCAN+rVV10": 5.08, "PBEsol": 4.76, "RPBE": 5.47}, "with zero-point energies": {"r²SCAN": 5.29, "r²SCAN+rVV10": 5.06, "PBEsol": 4.74, "RPBE": 5.45}}}, "binding energy, eV": {"static": {"r²SCAN": 4.17, "r²SCAN+rVV10": 4.35, "PBEsol": 4.41, "RPBE": 3.94}, "with zero-point energies": {"r²SCAN": 4.21, "r²SCAN+rVV10": 4.4, "PBEsol": 4.45, "RPBE": 3.98}}, "agreement": "r²SCAN, r²SCAN+rVV10, PBEsol and RPBE put the static binding energy from 3.94 to 4.41 eV, a spread of 11% of r²SCAN's value.", "log₁₀ of the vacancies per host atom that would trap half of the guests": {"100 °C": {"r²SCAN": -56.5, "r²SCAN+rVV10": -59.0, "PBEsol": -59.7, "RPBE": -53.3}, "400 °C": {"r²SCAN": -31.3, "r²SCAN+rVV10": -32.7, "PBEsol": -33.1, "RPBE": -29.6}, "800 °C": {"r²SCAN": -19.7, "r²SCAN+rVV10": -20.5, "PBEsol": -20.8, "RPBE": -18.6}}, "the lone vacancy, in r²SCAN": "Its lowest form found isn't the plain one. Site with no atom of its own within 0.7 Å: Ru (2.6 Å from the emptied site). An atom of Ru (0.3 Å from the emptied site) stands on a site of Al.", "in r²SCAN": {"form": "The guest is on a site of Al, 0.0 Å from its centre.", "guest's nearest atoms' distances, Å": {"Ru": [2.42, 2.42, 2.42, 2.42, 2.59, 2.59, 2.59, 2.59], "Al": [3.1, 3.1, 3.1, 3.1, 3.1, 3.1]}, "guest's Bader charge, e": -0.53, "guest's Bader volume, Å³": 12.7, "quanta of the guest's vibrations, meV": [20, 20, 20], "relaxation volume, Å³": 0.9, "strain energy of the fixed cell, eV": 0.0, "atoms around the guest (x y z from it, Å)": "Ru -1.40 -1.40 -1.40; Ru 1.40 -1.40 1.40; Ru -1.40 1.40 1.40; Ru 1.40 1.40 -1.40; Ru 1.50 -1.50 -1.50; Ru -1.50 1.50 -1.50; Ru 1.50 1.50 1.50; Ru -1.50 -1.50 1.50; Al -3.10 0.00 0.00; Al 0.00 0.00 3.10; Al 0.00 -3.10 0.00; Al 0.00 0.00 -3.10; Al 3.10 0.00 0.00; Al 0.00 3.10 0.00"}}, "at the Ru vacancy": {"lone vacancy's formation energy, eV": {"r²SCAN": 1.81, "r²SCAN+rVV10": 1.9, "PBEsol": 1.77, "RPBE": 1.62}, "solution energy, with the making of the vacancy, eV": {"from Cl₂ gas": {"static": {"r²SCAN": 2.9, "r²SCAN+rVV10": 2.75, "PBEsol": 2.66, "RPBE": 3.11}, "with zero-point energies": {"r²SCAN": 2.91, "r²SCAN+rVV10": 2.76, "PBEsol": 2.67, "RPBE": 3.12}}, "from HCl, leaving H₂": {"static": {"r²SCAN": 3.87, "r²SCAN+rVV10": 3.72, "PBEsol": 3.59, "RPBE": 4.02}, "with zero-point energies": {"r²SCAN": 3.85, "r²SCAN+rVV10": 3.7, "PBEsol": 3.57, "RPBE": 4.0}}}, "binding energy, eV": {"static": {"r²SCAN": 3.53, "r²SCAN+rVV10": 3.64, "PBEsol": 3.54, "RPBE": 3.45}, "with zero-point energies": {"r²SCAN": 3.58, "r²SCAN+rVV10": 3.69, "PBEsol": 3.59, "RPBE": 3.5}}, "agreement": "r²SCAN, r²SCAN+rVV10, PBEsol and RPBE put the static binding energy from 3.45 to 3.64 eV, a spread of 5% of r²SCAN's value.", "log₁₀ of the vacancies per host atom that would trap half of the guests": {"100 °C": {"r²SCAN": -49.8, "r²SCAN+rVV10": -51.3, "PBEsol": -49.9, "RPBE": -48.7}, "400 °C": {"r²SCAN": -28.5, "r²SCAN+rVV10": -29.3, "PBEsol": -28.5, "RPBE": -27.8}, "800 °C": {"r²SCAN": -18.6, "r²SCAN+rVV10": -19.1, "PBEsol": -18.6, "RPBE": -18.2}}, "in r²SCAN": {"form": "The guest is on a site of Ru, 0.46 Å from its centre.", "guest's nearest atoms' distances, Å": {"Al": [2.42, 2.59, 2.72, 2.72, 2.87, 2.87, 2.99, 3.13], "Ru": [2.64, 2.64, 2.81]}, "guest's Bader charge, e": -0.88, "guest's Bader volume, Å³": 17.2, "quanta of the guest's vibrations, meV": [13, 16, 22], "relaxation volume, Å³": 7.9, "strain energy of the fixed cell, eV": 0.03, "atoms around the guest (x y z from it, Å)": "Al -1.35 -1.35 1.49; Al -1.31 -1.31 -1.81; Ru -2.62 0.28 -0.16; Ru 0.28 -2.62 -0.16; Al -1.29 1.92 1.42; Al 1.92 -1.29 1.42; Ru 0.29 0.29 2.78; Al -1.27 1.89 -1.75; Al 1.89 -1.27 -1.75; Al 1.87 1.87 1.38; Al 1.85 1.85 -1.71; Ru 0.30 0.30 -3.16; Ru 3.29 0.30 -0.17; Ru 0.30 3.29 -0.17"}}}, "run_times": ["a perfect crystal, relaxed in r²SCAN in VASP, 4 runs (1 to 2 atoms): 42 to 171 s each on 32 vCPUs (AMD EPYC, Intel Xeon).", "a perfect crystal, relaxed in PBEsol in VASP, 3 runs (1 to 2 atoms): 27 to 61 s each on 32 vCPUs (AMD EPYC).", "a perfect crystal, relaxed in RPBE in VASP, 3 runs (1 to 2 atoms): 25 to 104 s each on 32 vCPUs (AMD EPYC).", "a perfect crystal, relaxed in r²SCAN+rVV10 in VASP, 3 runs (1 to 2 atoms): 52 to 169 s each on 32 vCPUs (AMD EPYC, Intel Xeon).", "a reference gas, relaxed in r²SCAN in VASP, with its vibrations, 3 runs (2 atoms): 197 to 272 s each on 16 vCPUs (AMD EPYC).", "a reference gas, relaxed in PBEsol in VASP, with its vibrations, 3 runs (2 atoms): 118 to 195 s each on 16 vCPUs (AMD EPYC).", "a reference gas, relaxed in RPBE in VASP, with its vibrations, 3 runs (2 atoms): 90 to 118 s each on 16 vCPUs (AMD EPYC).", "a reference gas, relaxed in r²SCAN+rVV10 in VASP, with its vibrations, 3 runs (2 atoms): 550 to 918 s each on 16 vCPUs (AMD EPYC).", "single points in r²SCAN and r²SCAN+rVV10 in VASP, with Bader charges by critic2, and r²SCAN's levels on the fine mesh, 7 runs (107 to 109 atoms): 3,631 to 6,648 s each on 32 vCPUs (AMD EPYC, Intel Xeon).", "a PBEsol single point in VASP, on the coarse mesh, 7 runs (107 to 109 atoms): 600 to 1,139 s each on 16 vCPUs (AMD EPYC, Intel Xeon).", "a RPBE single point in VASP, on the coarse mesh, 7 runs (107 to 109 atoms): 725 to 1,183 s each on 16 vCPUs (AMD EPYC, Intel Xeon).", "a search for forms and paths with the learned potential PET-MAD-S 1.6, which only proposes structures (109 atoms): 568 s on 8 vCPUs (AMD EPYC).", "a search for forms and paths with the learned potential PET-OMat-S 1.0, which only proposes structures (109 atoms): 359 s on 8 vCPUs (Intel Xeon).", "the choice of the next runs, with any further paths from the learned potential PET-MAD-S 1.6, 5 runs: 2 to 3 s each on 4 vCPUs (AMD EPYC, Intel Xeon).", "a r²SCAN single point in VASP, to screen a proposed structure, 10 runs (107 to 109 atoms): 516 to 1,638 s each on 16 vCPUs (AMD EPYC, Intel Xeon).", "a r²SCAN relaxation in VASP, with the guest's force constants, 3 runs (108 to 109 atoms): 2,079 to 4,283 s each on 32 vCPUs (AMD EPYC, Intel Xeon).", "a r²SCAN search for a saddle in VASP, with the guest's force constants and a descent to its ends, 2 runs (109 atoms): 2,224 to 3,708 s each on 32 vCPUs (AMD EPYC).", "PBEsol single points in VASP, with and without spin, 4 runs (108 to 109 atoms): 961 to 1,824 s each on 16 vCPUs (AMD EPYC, Intel Xeon).", "a search for single sites' forms with the learned potential PET-MAD-S 1.6, which only proposes structures, 2 runs (107 atoms): 273 to 316 s each on 4 vCPUs (AMD EPYC).", "a search for single sites' forms with the learned potential PET-OMat-S 1.0, which only proposes structures, 2 runs (107 atoms): 238 to 246 s each on 4 vCPUs (AMD EPYC).", "a r²SCAN relaxation in VASP, 2 runs (107 atoms): 880 to 1,251 s each on 32 vCPUs (AMD EPYC).", "a search for the guest's forms at a vacancy with the learned potential PET-MAD-S 1.6, which only proposes structures, 4 runs (108 atoms): 159 to 283 s each on 8 vCPUs (AMD EPYC, Intel Xeon).", "a search for the guest's forms at a vacancy with the learned potential PET-OMat-S 1.0, which only proposes structures, 2 runs (108 atoms): 121 to 214 s each on 8 vCPUs (AMD EPYC, Intel Xeon)."]}